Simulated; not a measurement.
{"formula": "MgPd3Sb2", "space_group": "C2/m", "property": "Bader charges", "method": {"name": "r²SCAN, with Bader's analysis of the density", "program": "our DFT code", "known_error": "In our tests on over 100 crystals, our DFT code's and VASP's mean charges of an element differed by 0.01 e in the median, and by about 0.3 e at most, in perchlorates, where our DFT code's match a calculation with all the electrons."}, "notes": ["Sites are numbered by element in the order of the structure's list, and are given only where an element's atoms differ by 0.05 e or more.", "A Bader charge is not an oxidation state: in a salt it's usually smaller, and in an alloy it also counts how the atoms share the space.", "Our own script averages the atoms' charges, and gives any maximum of the density on a bond between two like atoms of a non-metal or metalloid to those atoms.", "Electrons between the atoms, as in an electride, count as an atom's unless the density has a maximum there.", "The values leave out spin–orbit coupling."], "caution": "The crystal's structure or ground state is in some doubt; see the notes after the results.", "structure": {"cell": {"a": 18.242, "b": 4.432, "c": 8.542, "beta": 90.65}, "sites": [["Mg", "2a", 0, 0, 0], ["Mg", "4i", 0.1916, 0, 0.7264], ["Pd", "2d", 0, 0.5, 0.5], ["Pd", "4i", -0.0123, 0, 0.3049], ["Pd", "4i", 0.2295, 0, 0.4021], ["Pd", "4i", 0.2985, 0, 0.0675], ["Pd", "4i", 0.4301, 0, 0.8709], ["Sb", "4i", 0.1589, 0, 0.1255], ["Sb", "4i", 0.3587, 0, 0.5766], ["Sb", "4i", 0.4264, 0, 0.2132]], "relaxed_in": "r²SCAN", "starting_structure": "a guess, made by putting other elements into a known structure and scaling its cell"}, "values": {"mean_charges_e": {"Mg": 1.6, "Pd": -0.64, "Sb": 0.16}, "charges_of_unlike_sites_e": {"Pd1": -0.32, "Pd2": -0.53, "Pd3": -0.86, "Pd4": -0.74, "Pd5": -0.62, "Sb1": 0.21, "Sb2": 0.23, "Sb3": 0.05}, "mean_basin_volumes_Å3": {"Mg": 6.4, "Pd": 20.7, "Sb": 23.3}}, "ground_state": {"method": "r²SCAN", "program": "our DFT code", "energy_above_hull_meV_per_atom": 95, "magnetic_order": "none"}, "notes_on_the_results": {"notes": ["The remaining notes are on the crystal's structure and ground state.", "The crystal's relaxation moved far from the starting structure."]}, "run_times": {"this_property": ["Our DFT code, r²SCAN single point with Bader charges (18 atoms, 270 k-points): 48 s on 16 vCPUs (Intel Xeon)."]}}